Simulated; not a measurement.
{"material": "F-43m AlSb(100) on P4/nmm SnO(001)", "family": "junctions of semiconductors and insulators", "design": {"substrate": "SnO", "film": "AlSb", "fit": 1}, "method": "One abrupt interface between two stoichiometric slabs in vacuum, at 0 K, with the film strained to the substrate. Indices are on the axes of each space group's standard setting. Each crystal was relaxed beforehand in r²SCAN+rVV10 in VASP. The learned potential PET-MAD ranked its faces and endings, and with D3 chose the arrangement, and but for magnetic metals and some other magnets set the film's thinning and inner displacements and each slab's far face, which DFT holds as they are. r²SCAN+rVV10 in our DFT code (PAW, 480 eV, dipole correction) relaxed up to 6 Å on each side of the interface, and the same atoms of each slab alone, for up to three pairs of endings. The values are those of the pair with the highest work of separation less the cost of its two cuts, which is the potential's less what the bare slabs gain in DFT. Band edges are those of the unstrained bulk crystals in HSE06, plus any spin–orbit shift from r²SCAN in VASP, lined up by the atoms' potentials in each slab's middle, and followed to the interface along any field there.", "check_against_measurements": {"summary": "The valence offsets were compared with published measurements on 103 pairs, whatever face was measured, and the conduction offsets on 40, many of them derived from measured gaps. They were 0.91 and 0.93 eV off (root mean square). Half of the valence offsets were within 0.38 eV, but 19 missed by over 1 eV, and the worst by 3.9 eV. Sorted afterwards, those with a face that is said to be made neutral by a partly filled plane, or with a warning of a field, did no better than predicting no change, and those with a gap of over 6 eV were about 1.2 eV off. The work and the dipole are unchecked. About a fifth of the library was added after this comparison: most of its magnets, ordered alloys and semimetals, every crystal of over 24 atoms, and those with Pr, Nd or a noble gas.", "properties": {"valence offset": {"bar": "missed, with a mean error in a change of 0.92 eV, against a bar of 0.35 and 1.76 for predicting no change", "least_change_taken_as_resolved": "0.95 eV"}, "conduction offset": {"bar": "missed, with a mean error in a change of 0.70 eV, against a bar of 0.35 and 1.42 for predicting no change", "least_change_taken_as_resolved": "0.95 eV"}}}, "known_limit": "Our DFT code often warns that a k-mesh, which is shifted off Γ, lacks the crystal's symmetry. For 107 bulk crystals with that warning, the HSE06 gaps were within 0.1 eV of VASP's. Its effect on the slabs is untested.", "warnings": ["Nothing tests how far the two crystals would react in time, or whether this interface could be grown. Other faces, endings or oxygen contents can give very different values."], "caution": "Some of these results are doubtful; see the notes after them.", "substrate": {"formula": "SnO", "space_group": "P4/nmm", "lattice_lengths_A": [3.797, 3.797, 4.771], "face": "(001)", "cells_in_the_ending": 1, "outer_planes_before_relaxing": "Sn, O₂ at 1.2 Å, Sn at 2.3 Å", "on_the_relaxed_bare_face": "each element's outermost atom lies at a depth of 0.0 Å for Sn and 1.2 Å for O", "hse06_gap_eV": 0.24, "r2scan_rvv10_gap_without_spin_orbit_coupling_eV": -0.01, "spin_orbit_coupling_included": true, "bare_ionisation_energy_eV": 4.37, "bare_electron_affinity_eV": 4.13}, "film": {"formula": "AlSb", "space_group": "F-43m", "lattice_lengths_A": [6.165, 6.165, 6.165], "face": "(100)", "cells_in_the_ending": 2, "outer_planes_before_relaxing": "Al, Sb₂ at 1.5 Å", "on_the_relaxed_bare_face": "each element's outermost atom lies at a depth of 0.0 Å for Sb and 0.3 Å for Al", "note": "The lattice lengths are the unstrained crystal's, and the bare levels the strained film's.", "hse06_gap_eV": 1.55, "r2scan_rvv10_gap_without_spin_orbit_coupling_eV": 1.45, "spin_orbit_coupling_included": true, "bare_ionisation_energy_eV": 4.99, "bare_electron_affinity_eV": 3.44}, "fit": "4 cells of AlSb(100) on 5 of SnO(001), with [01-1] along [120], in 72.1 Å² and 164 atoms; the film is strained by −2.6% and −2.6% in the plane and +2.8% along its normal", "values": {"valence_offset_eV": 0.3, "conduction_offset_eV": 1.61, "work_of_separation_J_per_m2": 0.37, "shortest_distance_across_A": 2.82, "interface_dipole_eV": 0.92, "alignment": "a broken gap (type III), with the lower conduction edge in SnO and the higher valence edge in AlSb"}, "standard_errors": {"valence_offset_eV": 0.2, "conduction_offset_eV": 0.2, "interface_dipole_eV": 0.2}, "definitions": {"valence_offset_eV": "The film's valence edge less the substrate's.", "conduction_offset_eV": "The film's conduction edge less the substrate's.", "work_of_separation_J_per_m2": "The energy to part the interface into two relaxed slabs, with the film still strained.", "shortest_distance_across_A": "The shortest distance between an atom of the substrate and one of the film.", "interface_dipole_eV": "How far joining raises the film's levels against the substrate's, from where a common vacuum level puts them.", "standard_errors": "Rough allowances for tied endings, a field in a slab, charge in r²SCAN's bands or a semimetal's gap on the k-mesh. They aren't statistical, and leave out the method's own error."}, "search": ["the learned potential PET-MAD, with D3's dispersion, relaxed 32 placings of 2 pairs of endings, and has a work of separation of 0.30 J/m² for this one", "SnO ends, before relaxing and in one cell of its face, in Sn, O₂ at 1.2 Å, Sn at 2.3 Å", "AlSb(100) is made neutral by a partly filled outer plane, and ends, before relaxing and in 2 cells of its face, in Al, Sb₂ at 1.5 Å"], "other_endings": ["in the same DFT with AlSb ending in Sb, Al₂ at 1.5 Å, which ranks 0.32 J/m² behind: valence offset +0.12 eV, conduction offset +1.43 eV, dipole +1.37 eV and work of separation 0.40 J/m², with a bare ionisation energy of 5.62 eV for AlSb and Sb–Sn nearest across (its joined cell's furthest atom, of Al, moved 1.18 Å; less sure, for a field in a slab, states deep in a bare slab's gap and the start of a reaction or of mixing)"], "bonding": "shortest distance across 2.82 Å (Al–Sn, the film's atom first); contacts within 1.17 times their covalent radii and 0.7 Å of both atoms' shortest: Al–Sn 2.8 per nm² at 2.82–2.84 Å", "structure": {"cell_A": [[3.797, 7.594, 0.0], [-7.594, 3.797, 0.0], [0.0, 0.0, 60.48]], "symbols": "Sn O O Sn Sn O O Sn Sn O O Sn Sn O O Sn Sn O O Sn Sn O O Sn Sn O O Sn Sn O O Sn Sn O O Sn Sn O O Sn Sn O O Sn Sn O O Sn Sn O O Sn Sn O O Sn Sn O O Sn Sn O O Sn Sn O O Sn Sn O O Sn Sn O O Sn Sn O O Sn Sn O O Sn Sn O O Sn Sn O O Sn Sn O O Sn Sn O O Sn Al Sb Sb Al Al Sb Sb Al Al Sb Sb Al Al Sb Sb Al Al Sb Sb Al Al Sb Sb Al Al Sb Sb Al Al Sb Sb Al Al Sb Sb Al Al Sb Sb Al Al Sb Sb Al Al Sb Sb Al Al Sb Sb Al Al Sb Sb Al Al Sb Sb Al Al Sb Sb Al", "substrate_atoms": 100, "positions_from_the_learned_potential_A": [[-3.8, 5.7, 6.59], [-3.8, 3.8, 7.75], [-1.9, 5.7, 7.75], [-1.9, 3.8, 8.9], [-3.8, 5.7, 11.49], [-3.8, 3.8, 12.64], [-1.9, 5.7, 12.64], [-1.9, 3.8, 13.79], [-3.8, 5.7, 16.26], [-3.8, 3.8, 17.41], [-1.9, 5.7, 17.41], [-1.9, 3.8, 18.56], [-3.8, 5.7, 21.03], [-3.8, 3.8, 22.18], [-1.9, 5.7, 22.18], [-1.9, 3.8, 23.34], [-3.7, 5.68, 25.99], [-3.77, 3.86, 27.32], [-1.83, 5.62, 27.24], [-1.85, 3.77, 28.28], [-3.8, 9.5, 6.59], [-3.8, 7.6, 7.75], [-1.9, 9.5, 7.75], [-1.9, 7.6, 8.9], [-3.8, 9.49, 11.49], [-3.8, 7.59, 12.64], [-1.9, 9.49, 12.64], [-1.9, 7.59, 13.79], [-3.8, 9.49, 16.26], [-3.8, 7.59, 17.41], [-1.9, 9.49, 17.41], [-1.9, 7.59, 18.56], [-3.8, 9.49, 21.03], [-3.8, 7.59, 22.18], [-1.9, 9.49, 22.18], [-1.9, 7.59, 23.34], [-3.77, 9.51, 26.03], [-3.67, 7.58, 27.09], [-1.9, 9.63, 27.27], [-1.86, 7.59, 28.37], [-0.0, 1.9, 6.59], [-0.01, 0.0, 7.75], [-5.7, 5.7, 7.75], [-5.7, 3.8, 8.9], [-0.0, 1.9, 11.49], [0.0, 0.0, 12.64], [-5.7, 5.7, 12.64], [-5.7, 3.8, 13.79], [-0.0, 1.9, 16.26], [0.0, 0.0, 17.41], [-5.7, 5.7, 17.41], [-5.7, 3.8, 18.56], [-0.0, 1.9, 21.03], [0.0, 0.0, 22.18], [-5.7, 5.7, 22.18], [-5.7, 3.8, 23.34], [-0.06, 1.88, 25.99], [-0.06, 0.04, 27.24], [-5.67, 5.66, 26.97], [-5.72, 3.93, 28.24], [-0.0, 5.7, 6.59], [-0.01, 3.8, 7.75], [1.89, 5.7, 7.75], [1.89, 3.8, 8.9], [-0.0, 5.7, 11.49], [-0.0, 3.8, 12.64], [1.9, 5.7, 12.64], [1.9, 3.8, 13.79], [-0.0, 5.7, 16.26], [-0.0, 3.8, 17.41], [1.9, 5.7, 17.41], [1.9, 3.8, 18.56], [-0.0, 5.7, 21.03], [-0.0, 3.8, 22.18], [1.9, 5.7, 22.18], [1.9, 3.8, 23.34], [0.0, 5.66, 25.99], [-0.0, 3.72, 27.19], [1.9, 5.63, 27.12], [-5.64, 7.54, 28.28], [-3.8, 1.9, 6.59], [-0.01, 7.6, 7.75], [-1.9, 1.9, 7.75], [1.89, 7.6, 8.9], [-0.0, 9.49, 11.49], [-0.0, 7.59, 12.64], [-1.9, 1.9, 12.64], [1.9, 7.59, 13.79], [-0.0, 9.49, 16.26], [-0.0, 7.59, 17.41], [-1.9, 1.9, 17.41], [1.9, 7.59, 18.56], [-0.0, 9.49, 21.03], [-0.0, 7.59, 22.18], [-1.9, 1.9, 22.18], [1.9, 7.59, 23.34], [-3.82, 1.94, 26.06], [-0.05, 7.6, 27.06], [-1.97, 1.91, 27.26], [1.81, 7.54, 28.36], [-3.04, 1.58, 53.05], [-3.85, 9.44, 53.89], [-6.02, 5.11, 53.89], [1.71, 6.33, 52.27], [-0.19, 2.53, 52.27], [-1.17, 0.65, 50.63], [-4.9, 2.51, 50.63], [-3.04, 1.57, 49.04], [-6.84, 3.47, 49.04], [-3.99, 9.17, 47.46], [-5.89, 5.37, 47.46], [1.71, 6.32, 45.88], [-0.19, 2.52, 45.88], [-1.14, 0.63, 44.29], [-4.94, 2.52, 44.29], [-3.04, 1.57, 42.71], [-6.84, 3.47, 42.71], [-3.99, 9.17, 41.13], [-5.89, 5.37, 41.13], [1.71, 6.32, 39.54], [-0.19, 2.52, 39.54], [-1.14, 0.63, 37.96], [-4.94, 2.52, 37.96], [-3.04, 1.57, 36.37], [-6.84, 3.47, 36.37], [-4.11, 9.24, 34.72], [-5.72, 5.28, 34.87], [1.68, 6.68, 33.1], [0.17, 2.8, 33.37], [-0.91, 1.17, 31.56], [-0.94, 9.71, 31.58], [-5.86, 4.42, 30.97], [-4.94, 7.28, 53.05], [-1.95, 3.75, 53.89], [-0.32, 7.01, 53.89], [-3.99, 4.43, 52.27], [-2.09, 8.23, 52.27], [-3.07, 6.35, 50.63], [0.8, 4.41, 50.63], [-4.94, 7.27, 49.04], [-1.14, 5.37, 49.04], [-2.09, 3.47, 47.46], [-0.19, 7.27, 47.46], [-3.99, 4.42, 45.88], [-2.09, 8.22, 45.88], [-3.04, 6.32, 44.29], [0.76, 4.42, 44.29], [-4.94, 7.27, 42.71], [-1.14, 5.37, 42.71], [-2.09, 3.47, 41.13], [-0.19, 7.27, 41.13], [-3.99, 4.42, 39.54], [-2.09, 8.22, 39.54], [-3.04, 6.32, 37.96], [0.76, 4.42, 37.96], [-4.94, 7.27, 36.37], [-1.14, 5.37, 36.37], [-1.94, 3.41, 34.88], [-0.33, 7.33, 34.75], [-3.97, 4.01, 33.31], [-2.36, 8.04, 33.09], [-3.43, 5.88, 31.48], [1.0, 4.61, 31.6], [-1.51, 3.97, 31.01]], "relaxed_positions_A": [[-3.8, 5.7, 6.59], [-3.8, 3.8, 7.75], [-1.9, 5.7, 7.75], [-1.9, 3.8, 8.9], [-3.8, 5.7, 11.49], [-3.8, 3.8, 12.64], [-1.9, 5.7, 12.64], [-1.9, 3.8, 13.79], [-3.8, 5.7, 16.26], [-3.8, 3.8, 17.41], [-1.9, 5.7, 17.41], [-1.9, 3.8, 18.56], [-3.8, 5.7, 21.03], [-3.8, 3.8, 22.18], [-1.9, 5.7, 22.18], [-1.9, 3.8, 23.34], [-3.71, 5.68, 25.88], [-3.77, 3.85, 27.19], [-1.84, 5.63, 27.13], [-1.86, 3.77, 28.2], [-3.8, 9.5, 6.59], [-3.8, 7.6, 7.75], [-1.9, 9.5, 7.75], [-1.9, 7.6, 8.9], [-3.8, 9.49, 11.49], [-3.8, 7.59, 12.64], [-1.9, 9.49, 12.64], [-1.9, 7.59, 13.79], [-3.8, 9.49, 16.26], [-3.8, 7.59, 17.41], [-1.9, 9.49, 17.41], [-1.9, 7.59, 18.56], [-3.8, 9.49, 21.03], [-3.8, 7.59, 22.18], [-1.9, 9.49, 22.18], [-1.9, 7.59, 23.34], [-3.79, 9.51, 25.93], [-3.68, 7.58, 26.97], [-1.91, 9.62, 27.15], [-1.88, 7.59, 28.27], [-0.0, 1.9, 6.59], [-0.01, 0.0, 7.75], [-5.7, 5.7, 7.75], [-5.7, 3.8, 8.9], [0.0, 1.9, 11.49], [0.0, 0.0, 12.64], [-5.7, 5.7, 12.64], [-5.7, 3.8, 13.79], [0.0, 1.9, 16.26], [0.0, 0.0, 17.41], [-5.7, 5.7, 17.41], [-5.7, 3.8, 18.56], [0.0, 1.9, 21.03], [0.0, 0.0, 22.18], [-5.7, 5.7, 22.18], [-5.7, 3.8, 23.34], [-0.07, 1.88, 25.88], [-0.06, 0.04, 27.12], [-5.68, 5.65, 26.85], [-5.73, 3.92, 28.14], [-0.0, 5.7, 6.59], [-0.01, 3.8, 7.75], [1.89, 5.7, 7.75], [1.89, 3.8, 8.9], [0.0, 5.7, 11.49], [0.0, 3.8, 12.64], [1.9, 5.7, 12.64], [1.9, 3.8, 13.79], [0.0, 5.7, 16.26], [0.0, 3.8, 17.41], [1.9, 5.7, 17.41], [1.9, 3.8, 18.56], [0.0, 5.7, 21.03], [0.0, 3.8, 22.18], [1.9, 5.7, 22.18], [1.9, 3.8, 23.34], [-0.0, 5.66, 25.91], [-0.01, 3.71, 27.08], [1.9, 5.64, 27.03], [-5.64, 7.52, 28.18], [-3.8, 1.9, 6.59], [-0.01, 7.6, 7.75], [-1.9, 1.9, 7.75], [1.89, 7.6, 8.9], [0.0, 9.49, 11.49], [0.0, 7.59, 12.64], [-1.9, 1.9, 12.64], [1.9, 7.59, 13.79], [0.0, 9.49, 16.26], [0.0, 7.59, 17.41], [-1.9, 1.9, 17.41], [1.9, 7.59, 18.56], [0.0, 9.49, 21.03], [0.0, 7.59, 22.18], [-1.9, 1.9, 22.18], [1.9, 7.59, 23.34], [-3.83, 1.93, 25.96], [-0.06, 7.59, 26.98], [-1.97, 1.9, 27.13], [1.81, 7.55, 28.26], [-3.03, 1.61, 53.04], [-3.84, 9.47, 53.88], [-6.01, 5.13, 53.88], [1.72, 6.36, 52.25], [-0.18, 2.55, 52.25], [-1.16, 0.68, 50.61], [-4.89, 2.54, 50.62], [-3.03, 1.6, 49.03], [-6.83, 3.5, 49.03], [-3.98, 9.19, 47.44], [-5.88, 5.4, 47.44], [1.72, 6.35, 45.86], [-0.18, 2.55, 45.86], [-1.13, 0.65, 44.28], [-4.93, 2.55, 44.28], [-3.03, 1.6, 42.69], [-6.83, 3.5, 42.69], [-3.98, 9.19, 41.11], [-5.88, 5.4, 41.11], [1.72, 6.35, 39.53], [-0.18, 2.55, 39.53], [-1.13, 0.65, 37.94], [-4.93, 2.55, 37.94], [-3.03, 1.6, 36.36], [-6.83, 3.5, 36.36], [-4.09, 9.26, 34.68], [-5.73, 5.31, 34.84], [1.67, 6.66, 33.06], [0.16, 2.8, 33.33], [-0.89, 1.17, 31.49], [-0.9, 9.73, 31.52], [-5.85, 4.45, 30.93], [-4.93, 7.3, 53.04], [-1.94, 3.77, 53.88], [-0.31, 7.03, 53.88], [-3.97, 4.46, 52.25], [-2.08, 8.25, 52.25], [-3.06, 6.37, 50.61], [0.81, 4.44, 50.62], [-4.93, 7.3, 49.03], [-1.13, 5.4, 49.03], [-2.08, 3.5, 47.44], [-0.18, 7.3, 47.44], [-3.98, 4.45, 45.86], [-2.08, 8.24, 45.86], [-3.03, 6.35, 44.28], [0.77, 4.45, 44.28], [-4.93, 7.3, 42.69], [-1.13, 5.4, 42.69], [-2.08, 3.5, 41.11], [-0.18, 7.3, 41.11], [-3.98, 4.45, 39.53], [-2.08, 8.24, 39.53], [-3.03, 6.35, 37.94], [0.77, 4.45, 37.94], [-4.93, 7.3, 36.36], [-1.13, 5.4, 36.36], [-1.94, 3.44, 34.84], [-0.31, 7.35, 34.71], [-3.97, 4.04, 33.29], [-2.33, 8.07, 33.05], [-3.43, 5.88, 31.4], [1.0, 4.6, 31.53], [-1.53, 3.93, 30.99]], "largest_force_eV_per_A": 0.035}, "notes_on_the_results": {"warnings": ["r²SCAN all but closes SnO's gap, so its edges are less sure.", "The slab of AlSb carries a field, by which its levels are put 0.12 eV higher at the interface than in its middle. The values are less sure for that.", "Alone, the slab of AlSb has states deep in its gap, as a face that isn't fully reconstructed does. Its bare levels, the dipole and the work may therefore be far from a real surface's, and so may the line-up where the crystals hardly bond.", "In r²SCAN's narrower gaps the two crystals' bands overlap, so charge that passes between them may make the offsets too small.", "The joined cell has rearranged, moving an atom of Al in AlSb by 1.8 Å, and another search could end elsewhere.", "Alone, the slab of AlSb has rearranged, moving an atom of Al by 1.7 Å. Its bare levels are that slab's, and the work is measured against it."]}, "run_times": ["structure search with the learned potential PET-MAD and D3 (164 atoms): 443 s on 16 vCPUs (AMD EPYC).", "r²SCAN+rVV10 potentials and edges of a bulk crystal in our DFT code, 2 runs (2 to 4 atoms): 7 to 8 s each on 16 vCPUs (AMD EPYC, Intel Xeon).", "HSE06 band edges of a bulk crystal in our DFT code, 2 runs (2 to 4 atoms): 8 to 15 s each on 16 vCPUs (AMD EPYC).", "r²SCAN+rVV10 relaxation of a slab in our DFT code, 5 runs (64 to 164 atoms): 40 to 1,377 s each on 16 vCPUs (AMD EPYC).", "r²SCAN+rVV10 single point of a slab in our DFT code, 2 runs (164 atoms): 227 to 278 s each on 60 vCPUs (AMD EPYC, Intel Xeon).", "r²SCAN+rVV10 single point of a slab in our DFT code, 3 runs (64 to 100 atoms): 67 to 180 s each on 16 vCPUs (AMD EPYC)."]}